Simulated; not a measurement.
{"series": "The (100) films of Rh (fcc), with F on the upper face", "what_changes": "the thickness", "about": "These values are gathered from the members' own records, and the series may have further members that aren't given here. A pair of members is compared in the methods that have both. The methods disagree on it if two put it in opposite orders, each by more than any stated margin, and it's otherwise too close to tell if one is within that margin. Signs are counted likewise. A percentage is null where the mean size is within the margin. Agreement between methods doesn't show that they're right.", "quantities": [{"quantity": "the ballistic conductance per area along [011], in 1/(fΩ m²)", "methods_and_checks": ["Plane-wave DFT in VASP, for perfect, free-standing cuts through the crystal, relaxed in r²SCAN, and scaled to each other method's lattice. The cover has one atom in every 2 repeats of the bare film, or 6.9 per nm². It's perfectly ordered, so it changes the bands but scatters nothing. Its atoms lie 3.8 Å apart, in rows that are 3.8 Å apart and run at 45° to [011] and 0° to [001]. Sizes are nominal. The ballistic conductance counts the open channels at 300 K, and isn't a resistivity. It hasn't been checked against measurements."], "members": [{"member": "0.76 nm, of Rh8F", "note": "It has moments in r²SCAN, unlike the bulk in these runs. r²SCAN tends to overestimate a metal's moments, so they may be too large or spurious. The methods differ by over half on the largest moment, which is part of their spread.", "r²SCAN": 1.34, "PBEsol": 1.46, "RPBE": 1.4}, {"member": "1.14 nm, of Rh12F", "r²SCAN": 1.28, "PBEsol": 1.31, "RPBE": 1.26}], "agreement": {"margin": 0.07, "all methods": {"on_each_member's_sign": {"agree": 2, "disagree": 0}, "on_each_pair's_order": {"agree": 0, "disagree": 0, "too_close_to_tell": 1}}, "PBEsol against r²SCAN": {"on_each_member's_sign": {"agree": 2, "disagree": 0}, "on_each_pair's_order": {"agree": 0, "disagree": 0, "too_close_to_tell": 1}, "mean_difference": 0.075, "mean_absolute_difference_as_percent_of_the_mean_size": 5.7, "mean_absolute_difference_in_changes_between_members_as_percent_of_their_mean_size": null}, "RPBE against r²SCAN": {"on_each_member's_sign": {"agree": 2, "disagree": 0}, "on_each_pair's_order": {"agree": 0, "disagree": 0, "too_close_to_tell": 1}, "mean_difference": 0.02, "mean_absolute_difference_as_percent_of_the_mean_size": 3.1, "mean_absolute_difference_in_changes_between_members_as_percent_of_their_mean_size": null}}}, {"quantity": "the ballistic conductance per area along [001], in 1/(fΩ m²)", "methods_and_checks": ["Plane-wave DFT in VASP, for perfect, free-standing cuts through the crystal, relaxed in r²SCAN, and scaled to each other method's lattice. The cover has one atom in every 2 repeats of the bare film, or 6.9 per nm². It's perfectly ordered, so it changes the bands but scatters nothing. Its atoms lie 3.8 Å apart, in rows that are 3.8 Å apart and run at 45° to [011] and 0° to [001]. Sizes are nominal. The ballistic conductance counts the open channels at 300 K, and isn't a resistivity. It hasn't been checked against measurements."], "members": [{"member": "0.76 nm, of Rh8F", "note": "It has moments in r²SCAN, unlike the bulk in these runs. r²SCAN tends to overestimate a metal's moments, so they may be too large or spurious. The methods differ by over half on the largest moment, which is part of their spread.", "r²SCAN": 1.49, "PBEsol": 1.58, "RPBE": 1.51}, {"member": "1.14 nm, of Rh12F", "r²SCAN": 1.41, "PBEsol": 1.42, "RPBE": 1.38}], "agreement": {"margin": 0.07, "all methods": {"on_each_member's_sign": {"agree": 2, "disagree": 0}, "on_each_pair's_order": {"agree": 1, "disagree": 0}}, "PBEsol against r²SCAN": {"on_each_member's_sign": {"agree": 2, "disagree": 0}, "on_each_pair's_order": {"agree": 1, "disagree": 0}, "mean_difference": 0.05, "mean_absolute_difference_as_percent_of_the_mean_size": 3.4, "mean_absolute_difference_in_changes_between_members_as_percent_of_their_mean_size": 100.0}, "RPBE against r²SCAN": {"on_each_member's_sign": {"agree": 2, "disagree": 0}, "on_each_pair's_order": {"agree": 1, "disagree": 0}, "mean_difference": -0.005, "mean_absolute_difference_as_percent_of_the_mean_size": 1.7, "mean_absolute_difference_in_changes_between_members_as_percent_of_their_mean_size": 62.5}}}, {"quantity": "the adsorption energy over half a molecule, in eV", "methods_and_checks": ["Plane-wave DFT in VASP, for perfect, free-standing cuts through the crystal, relaxed in r²SCAN, and scaled to each other method's lattice. The cover has one atom in every 2 repeats of the bare film, or 6.9 per nm². It's perfectly ordered, so it changes the bands but scatters nothing. Its atoms lie 3.8 Å apart, in rows that are 3.8 Å apart and run at 45° to [011] and 0° to [001]. Sizes are nominal. The ballistic conductance counts the open channels at 300 K, and isn't a resistivity. It hasn't been checked against measurements."], "members": [{"member": "0.76 nm, of Rh8F", "note": "It has moments in r²SCAN, unlike the bulk in these runs. r²SCAN tends to overestimate a metal's moments, so they may be too large or spurious. The methods differ by over half on the largest moment, which is part of their spread.", "r²SCAN": -3.02, "PBEsol": -2.88, "RPBE": -2.58}, {"member": "1.14 nm, of Rh12F", "r²SCAN": -3.02, "PBEsol": -2.82, "RPBE": -2.53}], "agreement": {"margin": 0.03, "all methods": {"on_each_member's_sign": {"agree": 2, "disagree": 0}, "on_each_pair's_order": {"agree": 0, "disagree": 0, "too_close_to_tell": 1}}, "PBEsol against r²SCAN": {"on_each_member's_sign": {"agree": 2, "disagree": 0}, "on_each_pair's_order": {"agree": 0, "disagree": 0, "too_close_to_tell": 1}, "mean_difference": 0.17, "mean_absolute_difference_as_percent_of_the_mean_size": 5.6, "mean_absolute_difference_in_changes_between_members_as_percent_of_their_mean_size": null}, "RPBE against r²SCAN": {"on_each_member's_sign": {"agree": 2, "disagree": 0}, "on_each_pair's_order": {"agree": 0, "disagree": 0, "too_close_to_tell": 1}, "mean_difference": 0.465, "mean_absolute_difference_as_percent_of_the_mean_size": 15.4, "mean_absolute_difference_in_changes_between_members_as_percent_of_their_mean_size": null}}}]}